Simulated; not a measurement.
{"formula": "K10SrSi12", "space_group": "I-43m", "property": "band gap", "method": {"name": "HSE06, without phonons or spin–orbit coupling, but for the values that name the coupling", "program": "dft", "known_error": "In our tests on 150 semiconductors to which it gave 1 to 4 eV, HSE06 missed the measured gap by 0.3 eV on average, and was up to about 1 eV too narrow in ionic ones."}, "notes": ["HSE06's band edges were sought on its k-mesh, at points where the ground state's bands lie at or near their edges, and where its own levels pointed to a narrower gap. So a place that symmetry doesn't fix is usually taken from those bands, and is only rough.", "Coordinates of k are in the reciprocal axes of the conventional cell."], "caution": "The crystal's structure or ground state is in some doubt; see the notes after the results.", "values": {"band_gap_eV": 1.66, "gap_type": "indirect", "valence_top_at": "Γ", "conduction_bottom_at": "near k = (0.5, 0.5, 0.13)", "least_direct_gap_eV": 1.72, "least_direct_gap_at": "N", "band_gap_with_spin_orbit_eV": 1.66}, "structure": {"cell": {"a": 11.082}, "sites": [["K", "8c", 0.2061, 0.2061, 0.2061], ["K", "12d", 0.25, 0.5, 0], ["Sr", "2a", 0, 0, 0], ["Si", "24g", 0.0799, 0.0799, 0.7555]], "relaxed_in": "r²SCAN", "starting_structure": "a guess, made by putting other elements into a known structure and scaling its cell"}, "ground_state": {"method": "r²SCAN", "program": "dft", "energy_above_hull_meV_per_atom": 104, "band_gap_eV": 1.42, "magnetic_order": "none"}, "notes_on_the_results": {"notes": ["Spin–orbit coupling doesn't change the gap in r²SCAN on this structure, and so is taken not to change HSE06's.", "The remaining notes are on the crystal's structure and ground state.", "The crystal's relaxation moved far from the starting structure."]}, "run_times": {"this_property": ["HSE06 single point with band energies (23 atoms, 3×3×3 k-mesh, bands at 4 k-points): 52 s on 16 vCPUs (Intel Xeon).", "r²SCAN+SOC single point with band energies (23 atoms, 3×3×3 k-mesh, with a search for the band edges over many further k-points): 1.8 min on 16 vCPUs (Intel Xeon).", "Together these used 42 vCPU-minutes.", "Of these, the runs added for a study of the band edges with spin–orbit coupling (methods run: r²SCAN+SOC) used 28 vCPU-minutes.", "A calculation may also rest on runs that weren't added for it."]}}